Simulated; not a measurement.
{"property": "binding of a point defect to a dislocation", "host": "Ta", "host_structure": "bcc", "dislocation": "⟨100⟩ edge dislocation", "burgers_vector": "⟨100⟩, 3.28 Å long", "line": "⟨011⟩", "glide_plane": "{011}", "defect": "Y in place of Ta", "series": ["Substitutes for Ta, and its vacancy, at the ⟨100⟩ edge dislocation in Ta, by defect", "Y in place of Ta at the dislocations of Ta, by dislocation", "Substitutional Y at the ⟨100⟩ edge dislocation in bcc elements, by host"], "definition": "The defect's energy in the perfect crystal less that at its best place found at the core, each over the same cell without it, so that a positive value means attraction. The defect is defined by the atoms added and removed, and may take any shape.", "cell": "A periodic cell of 408 atoms, 9.3 Å long along the line, has two straight dislocations of opposite sign. Each lies 19 Å from the nearest other, and the cell was strained to cancel its mean normal stresses across the line, which leaves shear stresses of up to 0.1 GPa. One dislocation takes the defect.", "method": "Plane-wave PAW DFT in our DFT code, at 0 K, with no vibrations or spin–orbit coupling. Every run has a cutoff of 330 eV (the middle of its fade, and below the program's default for many elements), with our DFT code's larger frozen core for Ta, and Gaussian smearing of 0.25 eV. PBEsol relaxed the structures, at its own lattice. The values in r²SCAN and RPBE are single points on those, scaled to each one's own volume. Each supercell's energy follows our DFT code's search for lower electronic states, magnetic ones included. The reference is a perfect supercell of 252 atoms with the same length along the line. Forces are under 0.02 eV/Å, with the atoms over 11 Å across the line from the defect held, on a 1×1×2 k-mesh that is shifted by a quarter step. Half-shifted meshes of 2×2×7 and 3×3×7 in the two cells, run from the same moments with no new search, change PBEsol's binding by +0.02 eV, which is added to each method's value. They also decide between places within 0.08 eV.", "search": "At the core the learned potential PET-MAD made 47 relaxations, from unlike sites and from random leaps. DFT relaxed 4 structures: the lowest of those and some sites picked for their strain or bonding. The perfect crystal was searched likewise, with 1 in DFT.", "known_errors": "This kind of calculation narrowly missed its check against measurements. r²SCAN gave 9 of 13 bindings within a factor of 1.5 (median error 18%), while H in Al, N in Fe, O in Ta and Ag in Al were 36 to 70% too weak. Differences between like cases had 13 of 16 signs right, but a median error of 53%, where 50% was allowed. That covers only the hosts Al, Fe, Ni, Cu, Ag, Ta and W. In a test with embedded-atom potentials, this cell bound a vacancy 25% more strongly in W and 1% more strongly in Fe than a cell over twice as wide. In 5 DFT repeats, a line at least half as long again changed the binding by 0.015 eV (3%) on average. In 11 random cases, a search twice as wide and from another seed changed none by over 0.03 eV (3%). On nine bindings in Al, Cu, Mo and W, eight of them in smaller cells, r²SCAN in VASP differed by 0.012 eV (2%) on average, and by at most 0.035 eV (9%). On 27 in Al, Nb and Ta it differed by 0.029 eV (4%) on average, and most for Fe, whose moments differed too: by 0.12 eV (14%) in Ta, and by 0.23 eV in Nb, where our DFT code found no binding. In 58 tests of r²SCAN, PBEsol and RPBE on small cells, these settings gave forces within 0.5% of those at 600 eV with the default cores.", "binding_energy_eV": {"PBEsol": 2.29, "r²SCAN": 2.41, "RPBE": 2.25}, "agreement": "All find attraction. They span 0.16 eV, or 7% of their mean size.", "by_place": {"about": "PBEsol's binding at each unlike place that it relaxed, on the relaxations' mesh, plus the finer meshes' change of the best place's binding. So the other rows can be 0.1 eV off.", "columns": ["x from the core's middle (Å)", "y", "the clean site's volume (% over the crystal's)", "nearest atoms", "binding (eV)"], "rows": [[0.4, 1.4, 23.6, "9 Ta at 2.73–3.34 Å", 2.29], [-1.2, 1.4, 15.1, "9 Ta at 2.73–3.37 Å", 2.24], [-13.6, -0.2, 0.0, "14 Ta at 2.93–3.32 Å", -0.01, "between the dislocations"], [0.0, -0.5, -9.6, "9 Ta at 2.69–3.24 Å", -0.05]]}, "structures_in_PBEsol": {"about": "Of the main states. Atoms are given in Å from the guest, with z along the line, and at the core y normal to {011}. The crystal's nearest neighbours are 2.84 Å apart. A Löwdin charge depends on its basis, and suits only a comparison of the two places.", "clean_core": {"atoms_unlike_the_crystal's_by_common_neighbour_analysis_in_4.64_ang_of_line": {"other": 10}}, "at_the_core": {"ang_from_the_core's_middle": 1.5, "side": "away from the extra half-plane (stretched)", "clean_site's_Voronoi_volume_percent_over_the_crystal's": 23.6, "nearest_atoms": "9 Ta at 2.73–3.34 Å", "ang_off_its_site": 0.31, "host_atoms_that_moved_over_0.3_bonds": 0, "Lowdin_charge_e": -0.08, "moment_added_to_the_cell_muB": 0.0, "atoms": ["Y 0.00 0.00 0.00", "Ta 0.00 -2.73 0.00", "Ta -1.86 2.36 0.00", "Ta 1.91 2.38 0.00", "Ta 0.04 2.26 2.34", "Ta 0.04 2.26 -2.34", "Ta 2.34 0.31 2.33", "Ta 2.34 0.31 -2.34", "Ta -2.25 0.28 -2.45", "Ta -2.25 0.28 2.45", "Ta 2.83 -2.09 0.00", "Ta 1.38 -2.27 2.35", "Ta 1.38 -2.27 -2.35", "Ta -2.86 -2.10 0.00", "Ta -1.43 -2.34 -2.30", "Ta -1.43 -2.34 2.31", "Ta -3.99 0.38 0.00", "Ta 4.05 0.37 0.00"]}, "in_the_perfect_crystal": {"nearest_atoms": "14 Ta at 2.94–3.31 Å", "ang_off_its_site": 0.0, "host_atoms_that_moved_over_0.3_bonds": 0, "Lowdin_charge_e": -0.34, "moment_added_to_the_cell_muB": 0.0, "atoms": ["Y 0.00 0.00 0.00", "Ta -1.70 0.00 2.40", "Ta 1.70 0.00 -2.40", "Ta 1.70 0.00 2.40", "Ta -1.70 0.00 -2.40", "Ta 1.70 -2.41 0.00", "Ta -1.70 2.41 0.00", "Ta -1.71 -2.41 0.00", "Ta 1.71 2.41 0.00", "Ta 0.00 2.34 2.33", "Ta 0.00 -2.34 -2.33", "Ta 0.00 -2.34 2.33", "Ta 0.00 2.34 -2.33", "Ta -3.31 0.00 0.00", "Ta 3.31 0.00 0.00"]}}, "run_times": ["PBEsol relaxation of the host alone in the dipole's cell, with a search for lower electronic states, in our DFT code (408 atoms): 94 s on one H100.", "a search of a defect's sites and shapes, with the learned potential PET-MAD, 2 runs (252 to 408 atoms): 65 to 167 s each on 16 vCPUs (AMD EPYC, Intel Xeon).", "PBEsol relaxation of the defect in the dipole's cell, with a search for lower electronic states, in our DFT code, 4 runs (408 atoms): 92 to 101 s each on one H100.", "PBEsol single point of the host alone in the dipole's cell, on a finer mesh, in our DFT code (408 atoms): 31 s on one H100.", "PBEsol single point of the defect in the dipole's cell, on a finer mesh, in our DFT code, 2 runs (408 atoms): 33 s each on one H100.", "r²SCAN single point of the defect in the dipole's cell, with a search for lower electronic states, in our DFT code (408 atoms): 142 s on one H100.", "r²SCAN single point of the host alone in the dipole's cell, with a search for lower electronic states, in our DFT code (408 atoms): 131 s on one H100.", "RPBE single point of the defect in the dipole's cell, with a search for lower electronic states, in our DFT code (408 atoms): 78 s on one H100.", "RPBE single point of the host alone in the dipole's cell, with a search for lower electronic states, in our DFT code (408 atoms): 87 s on one H100.", "PBEsol relaxation of the host alone in the perfect supercell, with a search for lower electronic states, in our DFT code (252 atoms): 33 s on one H100.", "PBEsol relaxation of the defect in the perfect supercell, with a search for lower electronic states, in our DFT code (252 atoms): 36 s on one H100.", "PBEsol single point of the host alone in the perfect supercell, on a finer mesh, in our DFT code (252 atoms): 27 s on one H100.", "PBEsol single point of the defect in the perfect supercell, on a finer mesh, in our DFT code (252 atoms): 25 s on one H100.", "r²SCAN single point of the defect in the perfect supercell, with a search for lower electronic states, in our DFT code (252 atoms): 54 s on one H100.", "r²SCAN single point of the host alone in the perfect supercell, with a search for lower electronic states, in our DFT code (252 atoms): 57 s on one H100.", "RPBE single point of the defect in the perfect supercell, with a search for lower electronic states, in our DFT code (252 atoms): 32 s on one H100.", "RPBE single point of the host alone in the perfect supercell, with a search for lower electronic states, in our DFT code (252 atoms): 38 s on one H100."]}